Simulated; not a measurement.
{"formula": "LaPdGe2", "space_group": "Immm", "property": "orbital make-up of the electronic states", "method": {"name": "r²SCAN, with Löwdin's projections of the states", "program": "our DFT code", "known_error": "In our tests on 61 crystals, our DFT code and VASP agreed within 0.05 eV on a centre and 1 point on a share nine times in ten, but another choice of orbitals often changes a share by 10 to 60% of itself, and typically moves a centre by 0.1 eV, or by 0.3 for an early metal's d and 0.7 for a metal's p."}, "notes": ["Our DFT code projects the states on free atoms' orbitals, made orthogonal by Löwdin's method, and our own script averages over energy, so counts and shares are approximate.", "A shell's centre is the mean energy of the middle 80% of its filled states, over all its element's atoms, and its marks are the means around their 10% and 90% points. Its count includes its share of the bonds, so a formally empty shell has one too.", "Energies are from the Fermi level, and states are counted down to −12 eV, or −17 for La 5d, Ge 4s and Ge 4p. A shell may have gaps between its marks, so its centre is a mean and needn't be a level. Weight in a distant band can pull a mark far out, and the centre too.", "Densities of states are of both spins, and are converged to about 5%, except beside narrow peaks and in dips. Those at the Fermi level are averaged over about 0.1 eV, so beside a steep edge they take in its tail.", "The rest of the states lies in shells that aren't named, such as most elements' outer s, or in no orbital, as between the atoms. Most metals' empty p shells aren't projected on, so their neighbours' counts and shares take in part of that weight.", "The d shell of La is wide enough to take in part of the neighbours' states, so its weight in the filled states and at the Fermi level can be too high.", "The f shell of La is empty in the free atom, so its count is mixed in from other states, and its weight in the filled states and at the Fermi level depends much on the projection."], "values": {"filled_shells": {"La 5d": {"electrons_per_atom": 2.2, "centre_eV": -2.68, "lower_mark_eV": -8.3, "upper_mark_eV": -0.5}, "La 4f": {"electrons_per_atom": 0.2, "centre_eV": -1.86, "lower_mark_eV": -5.5, "upper_mark_eV": -0.3}, "Pd 4d": {"electrons_per_atom": 9.2, "centre_eV": -3.72, "lower_mark_eV": -5.0, "upper_mark_eV": -2.2}, "Ge 4s": {"electrons_per_atom": 1.4, "centre_eV": -8.56, "lower_mark_eV": -10.4, "upper_mark_eV": -3.6}, "Ge 4p": {"electrons_per_atom": 2.7, "centre_eV": -2.87, "lower_mark_eV": -6.4, "upper_mark_eV": -0.7}}, "states_at_the_fermi_level_per_eV_per_atom": 0.36, "mean_states_per_eV_per_atom_in_ranges_from_the_fermi_level": {"−1.5 to 0 eV": 0.52, "−0.3 to 0 eV": 0.35, "0 to 0.3 eV": 0.39, "0 to 1.5 eV": 0.37}, "shares_at_the_fermi_level_percent": {"Ge 4p": 39, "La 5d": 31, "Pd 4d": 14, "Ge 4s": 5, "La 4f": 5, "the rest": 5}, "states_at_the_fermi_level_per_eV_per_atom_of_its_element": {"La 5d": 0.45, "La 4f": 0.076, "Pd 4d": 0.2, "Ge 4s": 0.039, "Ge 4p": 0.28}}, "structure": {"cell": {"a": 4.491, "b": 8.91, "c": 16.765}, "sites": [["La", "4g", 0, 0.2441, 0], ["La", "4i", 0, 0, 0.2043], ["Pd", "8l", 0, 0.2464, 0.3508], ["Ge", "4i", 0, 0, 0.4257], ["Ge", "4j", 0.5, 0, 0.0736], ["Ge", "8l", 0, 0.351, 0.1944]], "relaxed_in": "r²SCAN", "starting_structure": "a guess, made by putting other elements into another crystal's structure, and relaxing or resizing it with learned potentials"}, "ground_state": {"method": "r²SCAN", "program": "our DFT code", "energy_above_hull_meV_per_atom": 30, "magnetic_order": "none"}, "notes_on_the_results": {"notes": ["Within 1.5 eV of the Fermi level the density of states, per eV and atom and averaged over about 0.1 eV, is highest (0.75) at −1.45 eV. Within 1.5 eV of the Fermi level it is lowest (0.29) at +0.50 eV.", "The remaining notes are on the crystal's structure and ground state.", "The crystal lies 30 meV per atom above another structure of this formula, one built by analogy with a form of NdPdGe₂, in space group Cmcm."]}, "run_times": {"this_property": ["Our DFT code, r²SCAN single point with density of states (16 atoms, 8×8×8 k-mesh, 15×15×15 k-mesh for the density of states): 3.4 min on 16 vCPUs (Intel Xeon)."]}}